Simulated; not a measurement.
{"title": "Electromigration barriers: the Ni antisite with a vacancy in Ni3Si", "crystal": {"formula": "Ni3Si", "structure": "L12", "space group": "Pm-3m (221)", "r²SCAN conventional cell's edges in Å, and its angles": [3.464, 3.464, 3.464, 90.0, 90.0, 90.0]}, "method": "Plane-wave PAW DFT in our DFT code, in a periodic cell of 128 sites, at the perfect crystal's lattice at 0 K, with no spin–orbit coupling or zero-point energy. The learned potential PET-MAD proposed the starting structures, and gives none of the values. Structures and vibrations are r²SCAN's, without spin, with 0.25 eV of Gaussian smearing and k-points about 0.26 Å⁻¹ apart. Energies are single points on an interpolated mesh that is three times as fine, extrapolated from 0.15 eV of smearing to none, each with a search for lower electronic and magnetic states at 0.32 Å⁻¹. PBEsol and RPBE take those structures, scaled to their own volumes of the crystal. The smooth cutoff's middle is 480 eV in r²SCAN and 360 eV in the others. Each energy is corrected to zero pressure, by r²SCAN's stress and bulk modulus. The vibrations of form 2, the saddle of hop 4, the saddle of hop 5 and the saddle of hop 6 were run separately, in 64 minutes on an H100, and aren't among its listed runs.", "lab_check": "This method missed its lab check. The main method differed from the measured values of 12 energies of vacancies' formation and migration by 12% on average; 5 elements' activation energies of self-diffusion by 3% on average; 5 elements' diffusion coefficients at high temperatures by a factor of 6.9 on average (all too low); 7 tracers' activation energies in compounds by 27% on average (5 too high); and 4 tracers' diffusion coefficients in compounds by a factor of 110 on average (all too low). Those are in Al, Co, Cu, Mo, MoSi2, Ni2Si, Ni3Al, NiAl, TiAl and W, and we found no firm value for Ru, Rh or Ir. Only the compounds' tracers were outside our limits. Compounds were taken as exactly stoichiometric, though a slight excess of one element can move their energies by more than these misses.", "our_tests": "In r²SCAN, in five or six crystals of high symmetry, cells of over twice the size moved 24 single defects' formation energies by 2% on average (0.13 eV at most), and 10 vacancies' barriers by 2% (0.08 eV). One of those cells' 9 searches for an interstitial missed its lowest form, by 0.2 eV. Denser k-points moved such energies by under 1% on average, and prefactors by up to threefold. A second search, on another potential, repeated 20 of 20 defects' barriers, and VASP's single points differed on 13 by under 1% on average (0.04 eV at most). A search can still miss a lower form or route. ", "about": "As this defect travels it carries 1 Ni atom with it and 2 Si atoms the other way. A migration barrier is the highest saddle of the lowest route found on which the defect advances without end, over the lowest form that has the same atoms, which needn't lie on that route. How much it carries depends on its number too, so the activation energy adds its formation energy, with atoms taken from or given to the bulk. That is an effective energy at 300 °C, with the chemical potentials that the bulk's single defects set at the exact composition. Rates are from classical harmonic transition-state theory, with the forms in equilibrium with each other, and are poor for barriers under about 0.15 eV. All methods use r²SCAN's vibrations of all the free atoms, in which any mode under 1.0 THz counts as that, but for a saddle's unstable one. Diffusion is that of a walk on the listed hops. A hop with no prefactor of its own takes that of r²SCAN's limiting one, and a form with no vibrations of its own takes the entropy of r²SCAN's lowest. The walk's count of parallel paths can be threefold off. The temperatures stand for a working chip, an accelerated test and the hottest step in making its wiring, at zero pressure. The current's force isn't calculated here. Lengths are in Å, volumes in Å³, charges in e and moments in μB. Bader charges are rough, and are left out where the program found their basins unstable.", "search": {"about": "The potential tried hops of near atoms of either element into an empty site, and of two in a chain where one alone fell back. The defect had to stay within about 5 Å across, with at most three further misplaced atoms or empty sites. It sought no saddle over 7 eV. r²SCAN screened the likely hops by single points, and refined the lowest routes by climbing-image elastic bands.", "on the potential": {"forms": 49, "elastic bands": 125}, "in r²SCAN": {"single points": 51, "relaxations": 8, "elastic bands": 7}}, "effective formation energy of its lowest form, eV": {"r²SCAN": 2.95, "PBEsol": 3.47, "RPBE": 2.91, "spread": "0.56 eV, or 18% of their mean size"}, "binding energy of form 1 against its parts far apart (Si vacancy and Ni on Si's site), in eV, positive if bound": {"r²SCAN": 0.07, "PBEsol": 0.0, "RPBE": 0.06}, "supercell": [[6.9283, 6.9283, 6.9283], [6.9283, -6.9283, -6.9283], [-6.9283, 6.9283, -6.9283]], "perfect crystal, in r²SCAN": {"Si": {"mean Bader charge": 0.48, "mean Bader volume": 10.6}, "Ni": {"mean Bader charge": -0.16, "mean Bader volume": 10.3}}, "forms, with energies over each method's lowest": [{"form": 1, "energy, eV": {"r²SCAN": 0.0, "PBEsol": 0.0, "RPBE": 0.0}, "in r²SCAN": {"parts": [{"part": "Si vacancy", "neighbours": {"Ni": "12 at 2.45"}, "neighbours in the perfect cell": {"Ni": "12 at 2.45"}, "neighbours' mean Bader charges": {"Ni": -0.12}}, {"part": "Ni on Si's site", "neighbours": {"Ni": "1 at 2.44, 11 at 2.46"}, "Bader charge": 0.1, "Bader volume": 10.3, "moment": 0.98}], "the parts' distances from each other, from an antisite's lattice site": [4.9], "structure": {"elements, in order": "Si30Ni97", "positions": [[-3.4641, 3.513, -3.4859], [0.0531, -0.0005, -10.3929], [0.0069, 0.0032, -6.9385], [-0.0001, 0.0003, -3.464], [0.0186, -0.0049, 0.013], [-0.0257, 3.4648, -6.9278], [-0.0185, 3.4772, -3.4689], [-0.0001, 3.4641, -0.0001], [-0.053, 6.9282, -3.4645], [-0.007, 6.9313, -0.0101], [0.0256, 10.3928, 0.0004], [3.464, -3.4534, -6.9384], [3.4641, -3.4633, -3.4384], [3.4642, -0.0002, -6.9799], [3.4641, -0.0044, -3.4599], [3.4641, -0.0216, 0.0486], [3.4641, 3.4545, -6.9379], [3.464, 3.4648, -3.4642], [3.4641, 3.454, 0.0106], [3.4641, 3.4127, 3.4637], [3.4641, 6.9304, -3.462], [3.4642, 6.9539, 0.0008], [3.4641, 6.9326, 3.4597], [6.9353, -3.4746, -3.461], [6.9282, 0.0001, -3.464], [6.9098, -0.0048, 0.0129], [6.9468, 3.4772, -3.4689], [6.9282, 3.4642, -0.0001], [6.9213, 3.454, 3.4673], [10.3924, -0.0001, 0.0005], [-3.4642, 5.1924, -5.2001], [-1.7197, 5.2023, -6.9295], [-1.7198, 3.4629, -5.1898], [3.4641, -1.7344, -8.6591], [-1.7418, 5.204, -3.4592], [-1.7291, 3.4629, -1.7307], [3.4641, 1.7335, -8.6589], [-1.7344, 8.6614, -3.4645], [-1.7344, 6.928, -1.7309], [0.004, 1.7318, -8.6606], [1.7343, 1.7332, -10.3926], [1.7343, -0.0002, -8.6593], [0.0049, 1.7242, -5.188], [1.7247, 1.7382, -6.9275], [1.739, 0.0007, -5.2067], [0.0, 1.7308, -1.7334], [1.7387, 1.7318, -3.4639], [1.7303, 0.005, -1.729], [6.9286, -5.1927, -5.203], [1.729, 1.7332, -0.0013], [-5.1866, 6.9333, -5.1881], [0.0022, 5.1995, -5.193], [1.7296, 5.1979, -6.9278], [1.7296, 3.4647, -5.1946], [-0.0005, 5.1895, -1.7286], [1.7271, 5.1967, -3.4642], [1.7367, 3.4646, -1.7344], [6.9282, -1.7304, -5.1943], [1.7362, 5.2035, -0.001], [1.7273, 3.4658, 1.726], [-0.0042, 8.66, -1.7323], [1.7196, 8.6526, -3.4683], [1.7197, 6.924, -1.7397], [6.9234, 1.7241, -5.1879], [1.7218, 8.6457, 0.0008], [1.7312, 6.9228, 1.7399], [6.926, 5.1993, -5.1929], [-5.2087, 5.2026, -6.9295], [1.72, 10.3912, 1.7386], [3.4641, -1.7323, -5.2015], [5.2009, -1.7379, -6.9264], [5.1919, -3.4652, -5.189], [3.4641, -1.7165, -1.7369], [5.1969, -1.7243, -3.4696], [-1.7221, 3.4649, -8.6753], [3.4641, 1.7332, -5.2058], [5.2036, 1.7382, -6.9275], [5.1892, 0.0006, -5.2066], [3.4641, 1.7263, -1.7217], [5.1894, 1.7318, -3.4639], [5.1979, 0.005, -1.7289], [3.4642, 1.7331, 1.7295], [5.1992, 1.7333, -0.0014], [-1.7418, 6.9332, -5.1885], [3.4641, 5.197, -5.1954], [5.1986, 5.1979, -6.9277], [5.1986, 3.4647, -5.1946], [3.4641, 5.2042, -1.7333], [5.201, 5.1967, -3.4642], [5.1915, 3.4646, -1.7344], [3.4641, 5.1909, 1.7318], [5.1919, 5.2035, -0.001], [5.2009, 3.4659, 1.7261], [10.3924, -1.7416, -1.7309], [5.1891, 5.1856, 3.4647], [-1.7247, 10.3931, -1.726], [3.4641, 8.6476, -1.7445], [-1.7199, 1.7244, -10.3966], [5.2084, 6.9241, -1.7398], [3.4641, 8.6552, 1.7475], [-1.722, 1.7171, -6.9275], [5.197, 6.9228, 1.74], [10.3923, 1.7425, -1.7379], [-1.7304, 1.7353, -3.4591], [5.1895, 6.9285, 5.1958], [6.9331, -1.7238, -1.7401], [8.6674, -1.7427, -3.4635], [1.7247, 3.4649, -8.6542], [6.9282, 1.7308, -1.7334], [8.6586, 1.7353, -3.4591], [8.667, 0.0003, -1.7326], [6.9278, 1.7355, 1.7253], [8.6648, 1.7296, 0.0004], [1.7271, 6.9282, -5.1957], [6.9286, 5.1896, -1.7286], [1.7417, -1.724, -10.3873], [8.6572, 3.463, -1.7308], [6.9282, 5.198, 1.7338], [1.7273, -1.7379, -6.9265], [8.6645, 3.463, 1.7393], [6.9233, 5.2044, 5.1881], [1.7312, -1.7242, -3.4697], [1.722, 10.3932, -1.7472], [10.3923, 1.7309, 1.74], [5.1915, -5.1986, -6.9278], [5.201, 6.9282, -5.1957], [-3.4641, 3.4635, -6.9288]]}}}, {"form": 2, "energy, eV": {"r²SCAN": 0.09, "PBEsol": 0.09, "RPBE": 0.11}, "in r²SCAN": {"parts": ["Si vacancy", {"part": "Ni on Si's site", "moment": 1.0}], "the parts' distances from each other, from an antisite's lattice site": [3.46], "its vibrations' entropy over form 1's, with thermal expansion, in k": 0.3, "its share of these defects at 300 °C": 0.09}}, {"form": 3, "energy, eV": {"r²SCAN": 0.58, "PBEsol": 0.58, "RPBE": 0.56}, "in r²SCAN": {"parts": ["Ni vacancy", {"part": "Ni on Si's site", "moment": 1.0}, {"part": "Ni on Si's site", "moment": 1.0}], "the parts' distances from each other, from an antisite's lattice site": [2.45, 2.45, 3.46]}}, {"form": 4, "energy, eV": {"r²SCAN": 0.59, "PBEsol": 0.54, "RPBE": 0.57}, "in r²SCAN": {"parts": ["Ni vacancy", {"part": "Ni on Si's site", "moment": 1.0}, {"part": "Ni on Si's site", "moment": 1.0}], "the parts' distances from each other, from an antisite's lattice site": [2.45, 2.45, 4.9]}}, {"form": 5, "energy, eV": {"r²SCAN": 0.62, "PBEsol": 0.63, "RPBE": 0.6}, "in r²SCAN": {"parts": ["Si vacancy", "Si on Ni's site", {"part": "Ni on Si's site", "moment": 0.88}, {"part": "Ni on Si's site", "moment": 0.88}], "the parts' distances from each other, from an antisite's lattice site": [2.45, 3.46, 3.46, 2.45, 2.45, 4.9]}}, {"form": 6, "energy, eV": {"r²SCAN": 0.63, "PBEsol": 0.63, "RPBE": 0.57}, "in r²SCAN": {"parts": ["Si vacancy", "Si on Ni's site", {"part": "Ni on Si's site", "moment": 0.81}, {"part": "Ni on Si's site", "moment": 0.86}], "the parts' distances from each other, from an antisite's lattice site": [2.45, 3.46, 4.9, 2.45, 2.45, 3.46]}}, {"form": 7, "energy, eV": {"r²SCAN": 1.16, "PBEsol": 1.14, "RPBE": 1.05}, "in r²SCAN": {"parts": ["Ni vacancy", "Si on Ni's site", {"part": "Ni on Si's site", "moment": 0.79}, {"part": "Ni on Si's site", "moment": 0.84}, {"part": "Ni on Si's site", "moment": 0.86}], "the parts' distances from each other, from an antisite's lattice site": [2.45, 4.24, 2.45, 4.24, 2.45, 2.45, 2.45, 3.46, 3.46, 4.9]}}, {"form": 8, "energy, eV": {"r²SCAN": 1.16, "PBEsol": 1.15, "RPBE": 1.12}, "in r²SCAN": {"parts": ["Ni vacancy", "Si on Ni's site", {"part": "Ni on Si's site", "moment": 0.77}, {"part": "Ni on Si's site", "moment": 0.83}, {"part": "Ni on Si's site", "moment": 0.87}], "the parts' distances from each other, from an antisite's lattice site": [2.45, 2.45, 2.45, 4.24, 2.45, 2.45, 2.45, 3.46, 3.46, 4.9]}}], "hops, with energies likewise": [{"hop": 1, "from form": 5, "to form": 4, "moves": ["Si goes 2.18 Å along about ⟨01-1⟩, from Ni's site to Si's site"], "saddle, eV": {"r²SCAN": 1.15, "PBEsol": 1.1, "RPBE": 1.05}}, {"hop": 2, "from form": 6, "to form": 3, "moves": ["Si goes 2.43 Å along about ⟨011⟩, from Ni's site to Si's site"], "saddle, eV": {"r²SCAN": 1.42, "PBEsol": 1.38, "RPBE": 1.25}}, {"hop": 3, "from form": 3, "to form": 2, "moves": ["Ni goes 2.36 Å along about ⟨01-1⟩, from Si's site to Ni's site"], "saddle, eV": {"r²SCAN": 1.38, "PBEsol": 1.39, "RPBE": 1.23}}, {"hop": 4, "from form": 7, "to form": 6, "moves": ["Ni goes 2.27 Å along about ⟨101⟩, from Si's site to Ni's site"], "saddle, eV": {"r²SCAN": 2.04, "PBEsol": 1.87, "RPBE": 1.67}, "r²SCAN Vineyard prefactor from form 1, THz": 110.0}, {"hop": 5, "from form": 8, "to form": 6, "moves": ["Ni goes 2.33 Å along about ⟨1-10⟩, from Si's site to Ni's site"], "saddle, eV": {"r²SCAN": 1.94, "PBEsol": 1.9, "RPBE": 1.66}, "r²SCAN Vineyard prefactor from form 1, THz": 94.0}, {"hop": 6, "from form": 7, "to form": 7, "moves": ["Ni goes 2.12 Å along about ⟨011⟩, from Ni's site to Ni's site"], "saddle, eV": {"r²SCAN": 2.05, "PBEsol": 1.9, "RPBE": 1.67}, "r²SCAN Vineyard prefactor from form 1, THz": 110.0}, {"hop": 7, "from form": 5, "to form": 8, "moves": ["Ni goes 2.37 Å along about ⟨110⟩, from Ni's site to Si's site"], "saddle, eV": {"r²SCAN": 2.05, "PBEsol": 2.0, "RPBE": 1.81}, "r²SCAN Vineyard prefactor from form 1, THz": 76.0}], "directions": {"in any direction": {"the hops in one period of r²SCAN's route, each in some orientation and sense": [7, 5, 2, 3, 3, 2, 5, 7, 1, 1], "limiting hop": {"r²SCAN": 7, "PBEsol": 6, "RPBE": 4}, "migration barrier, eV": {"r²SCAN": 2.05, "PBEsol": 1.9, "RPBE": 1.67, "spread": "0.37 eV, or 20% of their mean size"}, "form 1 isn't on this route, whose barrier from its own lowest form is, in eV": {"r²SCAN": 1.95, "PBEsol": 1.91, "RPBE": 1.71}, "activation energy, with its formation, eV": {"r²SCAN": 5.0, "PBEsol": 5.37, "RPBE": 4.58, "spread": "0.79 eV, or 16% of their mean size"}, "r²SCAN migration volume": 2.6, "rates": {"r²SCAN unstable mode, i THz": 3.8, "r²SCAN Vineyard prefactor from form 1, in the fixed cell, THz": 76.0, "prefactor with thermal expansion, as used, THz": 400.0, "prefactor in a method with another limiting hop or lowest form, from r²SCAN's vibrations of those, with thermal expansion, as used, THz": {"PBEsol": 640.0, "RPBE": 540.0}, "log10 of the passages over one such saddle each way, per second, over the number of defects in the lowest form": {"100 °C": {"r²SCAN": -13.1, "PBEsol": -10.8, "RPBE": -7.9, "spread": 5.2}, "300 °C": {"r²SCAN": -3.4, "PBEsol": -1.9, "RPBE": 0.0, "spread": 3.4}, "400 °C": {"r²SCAN": -0.7, "PBEsol": 0.6, "RPBE": 2.2, "spread": 2.9}}}, "log10 of the defect's own diffusion coefficient at 300 °C, in cm²/s": {"r²SCAN": -18.7, "PBEsol": -17.6, "RPBE": -15.8}, "limiting saddle, in r²SCAN": {"moving atoms": [{"element": "Ni", "off the straight line": 0.03, "neighbours": {"Si": "1 at 2.19, 1 at 2.70", "Ni": "1 at 2.29, 2 at 2.31, 2 at 2.59, 1 at 2.61"}, "Bader charge": -0.04, "Bader volume": 12.2, "moment": 0.65}], "structure": {"elements, in order": "Si30Ni97", "positions": [[-3.5016, 5.1253, -5.2863], [0.075, -0.0302, -10.3961], [-0.0044, -0.0005, -6.9321], [-0.0262, 0.0266, -3.4641], [0.0296, -0.0175, 0.0121], [-0.0121, 3.4709, -6.9684], [-0.1196, 3.4865, -3.4691], [0.0276, 3.4712, 0.0405], [-0.0492, 6.9381, -3.4702], [0.006, 6.939, 0.0069], [0.0537, 10.404, 0.0075], [3.4481, -3.4984, -6.9067], [3.4678, -3.4676, -3.452], [3.4736, 0.0422, -6.9083], [3.4602, 0.0082, -3.4738], [3.4707, 0.0914, -0.0999], [3.4608, 3.4623, -6.9328], [3.4524, 3.4911, -3.4758], [3.4583, 3.4729, 0.0], [3.4722, 3.4454, 3.4703], [3.4536, 6.9086, -3.4653], [3.4624, 6.9654, 0.0018], [3.463, 6.9849, 3.4696], [6.9445, -3.4815, -3.4644], [6.9612, 0.0339, -3.4645], [6.9026, -0.0148, 0.0015], [7.0018, 3.4708, -3.4676], [6.9373, 3.4725, -0.0045], [6.9112, 3.4592, 3.4677], [10.3906, 0.0068, -0.0019], [-3.3825, 6.7654, -3.4379], [-1.7614, 5.2384, -6.9563], [-1.6836, 3.4289, -5.3338], [3.4565, -1.7182, -8.4322], [-2.7057, 4.2613, -3.4407], [-1.6933, 3.4355, -1.5369], [3.4712, 1.7291, -8.6529], [-1.7369, 8.6543, -3.4662], [-1.7116, 6.9197, -1.7321], [0.0148, 1.7198, -8.6761], [1.7614, 1.7015, -10.3937], [1.7409, -0.0126, -8.634], [-0.0099, 1.7053, -5.2057], [1.7269, 1.7481, -6.9258], [1.7452, 0.0157, -5.1924], [-0.0074, 1.7242, -1.7153], [1.6988, 1.7549, -3.468], [1.7248, 0.0159, -1.7499], [6.9537, -5.2243, -5.1876], [1.737, 1.7454, -0.0051], [-5.1068, 6.9077, -5.22], [-0.0521, 5.215, -5.1324], [1.6972, 5.1879, -6.9232], [1.6777, 3.4719, -5.1941], [-0.0571, 5.1841, -1.8324], [1.7222, 5.1922, -3.4731], [1.6988, 3.4751, -1.7408], [6.9455, -1.7216, -5.1411], [1.6979, 5.2, -0.0107], [1.7345, 3.4707, 1.7445], [-0.0125, 8.6689, -1.7294], [1.6985, 8.6364, -3.4721], [1.6931, 6.9108, -1.7426], [6.9389, 1.7285, -5.1985], [1.7249, 8.6448, -0.0176], [1.7395, 6.9304, 1.7272], [6.9556, 5.2116, -5.187], [-5.1698, 5.2087, -6.9582], [1.7577, 10.3803, 1.7332], [3.4647, -1.7395, -5.2335], [5.2838, -1.6804, -6.8811], [5.2062, -3.477, -5.2195], [3.4645, -1.7114, -1.7718], [5.1875, -1.7454, -3.4813], [-1.7206, 3.4585, -8.6719], [3.4581, 1.7713, -5.181], [5.1999, 1.7347, -6.9195], [5.186, 0.0221, -5.1603], [3.4568, 1.7689, -1.7712], [5.2155, 1.7797, -3.4664], [5.2056, 0.0213, -1.7749], [3.4732, 1.752, 1.7307], [5.1913, 1.7333, -0.0121], [-1.794, 6.9006, -5.2008], [3.4567, 5.1796, -5.217], [5.2181, 5.222, -6.9263], [5.2268, 3.4748, -5.2208], [3.4541, 5.2028, -1.7193], [5.1979, 5.157, -3.4692], [5.1996, 3.4761, -1.7134], [3.4619, 5.2026, 1.706], [5.2063, 5.2295, -0.0022], [5.2027, 3.474, 1.714], [10.3915, -1.726, -1.7022], [5.1601, 5.1794, 3.4705], [-1.7272, 10.3998, -1.7115], [3.4569, 8.6212, -1.7783], [-1.7111, 1.7394, -10.4024], [5.213, 6.908, -1.7868], [3.4701, 8.6639, 1.7386], [-1.7253, 1.6652, -6.9724], [5.1848, 6.9344, 1.7721], [10.3967, 1.7421, -1.7104], [-1.7577, 1.8321, -3.4492], [5.1948, 6.9322, 5.1637], [6.9257, -1.7241, -1.7637], [8.7022, -1.7165, -3.4551], [1.7323, 3.4657, -8.6723], [6.9373, 1.7462, -1.7228], [8.6799, 1.7437, -3.4525], [8.656, 0.0047, -1.7128], [6.9027, 1.7126, 1.721], [8.6521, 1.7262, 0.0185], [1.7165, 6.9132, -5.2014], [6.935, 5.1872, -1.7506], [1.7982, -1.7737, -10.3669], [8.6848, 3.4636, -1.708], [6.9088, 5.211, 1.7742], [1.6538, -1.7309, -6.8793], [8.6434, 3.4546, 1.7562], [6.9272, 5.2037, 5.1742], [1.7365, -1.7178, -3.4794], [1.7251, 10.3904, -1.7659], [10.3858, 1.7208, 1.7565], [5.2064, -5.2847, -6.884], [5.1977, 6.9051, -5.1467], [-3.462, 3.4376, -6.9531]]}}}}, "for reference, copper's vacancy, calculated alike": {"migration barrier, eV": {"r²SCAN": 0.81, "PBEsol": 0.82, "RPBE": 0.69}, "activation energy, with its formation, eV": {"r²SCAN": 1.96, "PBEsol": 2.07, "RPBE": 1.68}}, "doubts": ["Some of these results are doubtful; see the notes after them."], "notes_on_the_results": {"doubts": ["The search found other magnetic states, lower by up to 0.84 eV in r²SCAN, 0.13 eV in PBEsol and 0.23 eV in RPBE. Their energies are used, but their structures weren't relaxed again. r²SCAN tends to overstate metals' magnetism.", "Among the single defects, which set the chemical potentials: The search found other magnetic states, lower by up to 0.41 eV in r²SCAN and 0.11 eV in RPBE. Their energies are used, but their structures weren't relaxed again. r²SCAN tends to overstate metals' magnetism."]}, "run_times": ["r²SCAN relaxation of the crystal, and its stresses in each functional, in our DFT code (4 atoms): 40 s on 16 vCPUs (AMD EPYC).", "r²SCAN relaxation in our DFT code (128 atoms): 12 s on 16 vCPUs (AMD EPYC).", "r²SCAN single point, with a search for lower electronic states, in our DFT code (128 atoms): 2,692 s on 16 vCPUs (AMD EPYC).", "PBEsol single point, with a search for lower electronic states, in our DFT code, 16 runs (127 to 128 atoms): 17 to 33 s each on one H200.", "RPBE single point, with a search for lower electronic states, in our DFT code, 16 runs (127 to 128 atoms): 16 to 38 s each on one H200.", "r²SCAN vibrations in our DFT code, 4 runs (127 to 128 atoms): 13 to 1,165 s each on one H200.", "search for forms and paths on a learned potential (127 atoms): 1,150 s on 16 vCPUs (AMD EPYC).", "r²SCAN single points on proposed structures in our DFT code, 9 runs (127 atoms): 12 to 22 s each on one H200.", "r²SCAN relaxation in our DFT code, 7 runs (127 atoms): 9 to 12 s each on one H200.", "r²SCAN climbing-image elastic band in our DFT code, 7 runs (127 atoms): 26 to 34 s each on one H200.", "r²SCAN relaxation in our DFT code (127 atoms): 13 s on one H100.", "r²SCAN single point, with a search for lower electronic states, in our DFT code, 15 runs (127 atoms): 41 to 103 s each on one H200."]}